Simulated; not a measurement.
{"series": "Pairs of B on a site of C with a defect on a site of C in diamond, at the charge -2", "what_changes": "the partner", "about": "These values are gathered from the members' own records, and the series may have further members that aren't given here. A pair of members is compared in the methods that have both. The methods disagree on it if two put it in opposite orders, each by more than any stated margin, and it's otherwise too close to tell if one is within that margin. Signs are counted likewise. A percentage is null where the mean size is within the margin. Agreement between methods doesn't show that they're right.", "quantities": [{"quantity": "the relaxation volume with the Fermi level tied to the valence band's edge, in Å³", "methods_and_checks": ["Plane-wave PAW DFT, from supercells' stresses, with each method on its own lattice. Against measurements, and as a share of their mean size, HSE06 missed the volumes of 12 dopants in Si, Ge, GaAs and diamond by 20% on average, the pressure shifts of 16 levels in Si, Ge, GaAs and InP by 19%, and the traceless dipoles of 6 defects in Si and diamond by 26%, with every clear sign right. Most of those levels' shifts are largely the band's own. No other host was checked, and so no oxide or nitride."], "members": [{"member": "B on a site of C", "note": "In the search this pair lay above its separated parts at every Fermi level, so it isn't bound, and would last only while they can't move.", "HSE06": 3.8, "DD-r²SCAN": 3.8, "r²SCAN": 3.8}, {"member": "Be on a site of C", "note": "In the search this pair lay above its separated parts at every Fermi level, so it isn't bound, and would last only while they can't move.", "HSE06": 5.9, "DD-r²SCAN": 5.9, "r²SCAN": 5.9}], "agreement": {"margin": 0.7, "all methods": {"on_each_member's_sign": {"agree": 2, "disagree": 0}, "on_each_pair's_order": {"agree": 1, "disagree": 0}}, "DD-r²SCAN against HSE06": {"on_each_member's_sign": {"agree": 2, "disagree": 0}, "on_each_pair's_order": {"agree": 1, "disagree": 0}, "mean_difference": 0.0, "mean_absolute_difference_as_percent_of_the_mean_size": 0.0, "mean_absolute_difference_in_changes_between_members_as_percent_of_their_mean_size": 0.0}, "r²SCAN against HSE06": {"on_each_member's_sign": {"agree": 2, "disagree": 0}, "on_each_pair's_order": {"agree": 1, "disagree": 0}, "mean_difference": 0.0, "mean_absolute_difference_as_percent_of_the_mean_size": 0.0, "mean_absolute_difference_in_changes_between_members_as_percent_of_their_mean_size": 0.0}}}]}